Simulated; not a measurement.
{"series": "Wet etching by H₃O⁺ (hydrolysis), with 3 further water molecules: Rings of O and Si(OH)₂", "what_changes": "the ring's size", "about": "These values are gathered from the members' own records, and the series may have further members that aren't given here. A pair of members is compared in the methods that have both. The methods disagree on it if two put it in opposite orders, each by more than any stated margin, and it's otherwise too close to tell if one is within that margin. Signs are counted likewise. A percentage is null where the mean size is within the margin. Agreement between methods doesn't show that they're right.", "quantities": [{"quantity": "the free-energy barrier at 25 °C, in kJ/mol, as the largest rise from the separate reactants, their complex or an intermediate", "methods_and_checks": ["Each cluster is a free molecule, whose name gives the bond that breaks after a dash, or as atoms 1 and 2 of its SMILES, and one step's rate isn't a film's etch rate. The functionals' values are def2-TZVPD single points by PySCF 2.15.1, in SMD water unless another continuum is named, on B3LYP-D4's structures, which a learned potential proposed, and with B3LYP-D4's vibrations. Any CCSD(T) is Psi4 1.11's DLPNO, with MP2's correction to the basis limit and ωB97M-V's solvation. The separate reactants are the cluster alone, and the etchant with its waters, each at 1 mol/L but for water, which is pure. Every method's barrier is along the path whose top is the lowest found by ωB97M-V, though it may start from a minimum beside that path, and every method's highest free energy is on that same path, which needn't be the lowest by the other methods. These calculations missed their check against measurements. ωB97M-V's barriers are 13 kJ/mol (17%) off on average for molecules in water, and order 49 of 53 clearly different pairs rightly, but its differences are about as far off as the measured ones are large. Against films' etch rates it's 27 kJ/mol (30%) off for Si, Ge and their compounds, and 44 (54%) too low for metals' oxides. It orders only 24 of 35 clear pairs of films rightly, and wrongly makes nitride faster than silica in dilute HF, and Ge slower than Si in H₂O₂.", "H₃O⁺ has to stay beside the bond, and one of its own few waters attacks, so its barrier is probably higher than in a bath. ", "Water's own path also runs in such a bath, so a barrier above water's doesn't mean that this etchant slows the step."], "members": [{"member": "Si(OH)₂–O in the ring Si(OH)₂O(Si(OH)₂O)", "note": "Associative. Its record lists a doubt.", "PBE0-D3(BJ)": 45.3, "r²SCAN-D4": 42.6, "LC-ωPBE-D3(BJ)": 44.3, "ωB97M-V in C-PCM": 54.0}, {"member": "Si(OH)₂–O in the ring Si(OH)₂O(Si(OH)₂O)₂", "note": "Associative.", "PBE0-D3(BJ)": 91.4, "r²SCAN-D4": 86.0, "LC-ωPBE-D3(BJ)": 94.5, "ωB97M-V in C-PCM": 84.6}, {"member": "Si(OH)₂–O in the ring Si(OH)₂O(Si(OH)₂O)₃", "note": "Associative.", "PBE0-D3(BJ)": 84.1, "r²SCAN-D4": 81.1, "LC-ωPBE-D3(BJ)": 87.9, "ωB97M-V in C-PCM": 81.9}]}, {"quantity": "the path's highest free energy above the separate reactants at 25 °C, in kJ/mol", "methods_and_checks": ["Each cluster is a free molecule, whose name gives the bond that breaks after a dash, or as atoms 1 and 2 of its SMILES, and one step's rate isn't a film's etch rate. The functionals' values are def2-TZVPD single points by PySCF 2.15.1, in SMD water unless another continuum is named, on B3LYP-D4's structures, which a learned potential proposed, and with B3LYP-D4's vibrations. Any CCSD(T) is Psi4 1.11's DLPNO, with MP2's correction to the basis limit and ωB97M-V's solvation. The separate reactants are the cluster alone, and the etchant with its waters, each at 1 mol/L but for water, which is pure. Every method's barrier is along the path whose top is the lowest found by ωB97M-V, though it may start from a minimum beside that path, and every method's highest free energy is on that same path, which needn't be the lowest by the other methods. These calculations missed their check against measurements. ωB97M-V's barriers are 13 kJ/mol (17%) off on average for molecules in water, and order 49 of 53 clearly different pairs rightly, but its differences are about as far off as the measured ones are large. Against films' etch rates it's 27 kJ/mol (30%) off for Si, Ge and their compounds, and 44 (54%) too low for metals' oxides. It orders only 24 of 35 clear pairs of films rightly, and wrongly makes nitride faster than silica in dilute HF, and Ge slower than Si in H₂O₂.", "H₃O⁺ has to stay beside the bond, and one of its own few waters attacks, so its barrier is probably higher than in a bath. ", "Water's own path also runs in such a bath, so a barrier above water's doesn't mean that this etchant slows the step."], "members": [{"member": "Si(OH)₂–O in the ring Si(OH)₂O(Si(OH)₂O)", "PBE0-D3(BJ)": 45.3, "r²SCAN-D4": 42.6, "LC-ωPBE-D3(BJ)": 44.3, "ωB97M-V in C-PCM": 54.0}, {"member": "Si(OH)₂–O in the ring Si(OH)₂O(Si(OH)₂O)₂", "PBE0-D3(BJ)": 91.4, "r²SCAN-D4": 86.0, "LC-ωPBE-D3(BJ)": 94.5, "ωB97M-V in C-PCM": 84.6}, {"member": "Si(OH)₂–O in the ring Si(OH)₂O(Si(OH)₂O)₃", "PBE0-D3(BJ)": 84.1, "r²SCAN-D4": 81.1, "LC-ωPBE-D3(BJ)": 87.9, "ωB97M-V in C-PCM": 81.9}]}]}